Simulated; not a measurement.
{"series": "Adsorption of GeH4 on bixbyite Y₂O₃(111)", "what_changes": "how the surface is ended", "about": "These values are gathered from the members' own records, and the series may have further members that aren't given here. A pair of members is compared in the methods that have both. The methods disagree on it if two put it in opposite orders, each by more than any stated margin, and it's otherwise too close to tell if one is within that margin. Signs are counted likewise. A percentage is null where the mean size is within the margin. Agreement between methods doesn't show that they're right.", "quantities": [{"quantity": "adsorption energy, in eV", "methods_and_checks": ["Plane-wave PAW DFT, with one adsorbate in a periodic slab's cell. A learned potential proposed the poses, r²SCAN+rVV10 relaxed the best, and the other functionals took its lowest structure, which they relaxed again on metals and left as it was elsewhere, so another form may be lower in them. Each value is for the lowest structure found in which the adsorbate stays whole, counted from the clean slab and the free adsorbate, and is negative for binding. A member that reacted in every start, or in effect in its lowest structure, is missing. Reactions weren't searched for and no barrier was calculated, so a member with no remark on a lower product may be only metastable too. Members can also differ in their cell, as each one's coverage shows, and unlike surfaces in their slab's thickness and in how fully they're ended."], "members": [{"member": "bare bixbyite Y₂O₃(111)", "note": "0.5 per nm²; H partly bonded to the surface's Y at 2.66 Å; its class is unchecked against measurements", "r²SCAN+rVV10": -0.46, "rev-vdW-DF2": -0.38, "RPBE-D3": -0.42, "HSE06-D3": -0.54, "ωB97M-V": -0.47}, {"member": "fluorinated bixbyite Y₂O₃(111), with 3.1 bridging F per nm²", "note": "0.5 per nm²; H partly bonded to the surface's Y at 2.69 Å; its class is unchecked against measurements", "r²SCAN+rVV10": -0.46, "rev-vdW-DF2": -0.4, "RPBE-D3": -0.45, "HSE06-D3": -0.57, "ωB97M-V": -0.48}, {"member": "hydroxylated bixbyite Y₂O₃(111), with 3.1 bridging OH per nm²", "note": "0.5 per nm²; H partly bonded to the surface's Y at 2.73 Å; its class is unchecked against measurements", "r²SCAN+rVV10": -0.41, "rev-vdW-DF2": -0.33, "RPBE-D3": -0.38, "HSE06-D3": -0.51, "ωB97M-V": -0.43}], "agreement": {"margin": 0.05, "all methods": {"on_each_member's_sign": {"agree": 3, "disagree": 0}, "on_each_pair's_order": {"agree": 0, "disagree": 0, "too_close_to_tell": 3}}, "rev-vdW-DF2 against r²SCAN+rVV10": {"on_each_member's_sign": {"agree": 3, "disagree": 0}, "on_each_pair's_order": {"agree": 0, "disagree": 0, "too_close_to_tell": 3}, "mean_difference": 0.0733, "mean_absolute_difference_as_percent_of_the_mean_size": 16.5, "mean_absolute_difference_in_changes_between_members_as_percent_of_their_mean_size": null}, "RPBE-D3 against r²SCAN+rVV10": {"on_each_member's_sign": {"agree": 3, "disagree": 0}, "on_each_pair's_order": {"agree": 0, "disagree": 0, "too_close_to_tell": 3}, "mean_difference": 0.0267, "mean_absolute_difference_as_percent_of_the_mean_size": 6.0, "mean_absolute_difference_in_changes_between_members_as_percent_of_their_mean_size": null}, "HSE06-D3 against r²SCAN+rVV10": {"on_each_member's_sign": {"agree": 3, "disagree": 0}, "on_each_pair's_order": {"agree": 0, "disagree": 0, "too_close_to_tell": 3}, "mean_difference": -0.0967, "mean_absolute_difference_as_percent_of_the_mean_size": 21.8, "mean_absolute_difference_in_changes_between_members_as_percent_of_their_mean_size": null}, "ωB97M-V against r²SCAN+rVV10": {"on_each_member's_sign": {"agree": 3, "disagree": 0}, "on_each_pair's_order": {"agree": 0, "disagree": 0, "too_close_to_tell": 3}, "mean_difference": -0.0167, "mean_absolute_difference_as_percent_of_the_mean_size": 3.8, "mean_absolute_difference_in_changes_between_members_as_percent_of_their_mean_size": null}}}]}